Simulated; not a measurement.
{"series": "Diffusion of S along the Σ9 (221)[1-10] symmetric tilt boundary of metals", "what_changes": "the host", "about": "These values are gathered from the members' own records, and the series may have further members that aren't given here. A pair of members is compared in the methods that have both. The methods disagree on it if two put it in opposite orders, each by more than any stated margin, and it's otherwise too close to tell if one is within that margin. Signs are counted likewise. A percentage is null where the mean size is within the margin. Agreement between methods doesn't show that they're right.", "quantities": [{"quantity": "activation energy in the easiest direction, in eV", "methods_and_checks": [{"for": ["Ni (fcc)"], "about": "Each activation energy counts from the lowest state in its own cell, so a boundary that binds the mover can have a higher one than the crystal and still carry more. H, B, C, N and O were made to travel only as interstitials. This sort missed its lab check, of activation energies in metals. Differences between guests in one metal were off by 0.41 eV, or 148% of their measured size. Differences between metals' self-diffusion were off by 0.50 eV, or 54% of their measured size. Most guests' measurements are of the triple product, which includes segregation, and were compared with the route's top over the guest in the perfect crystal. The median of three of our higher-energy boundaries stood for a polycrystal. Each was taken in its easiest direction, though a real polycrystal needs the harder ones too."}, {"for": ["Cu (fcc)", "Mo (bcc)", "Rh (fcc)", "Ag (fcc)", "Ir (fcc)"], "about": "r²SCAN forms and saddles in the DFT code, from a learned potential's search, with the other methods as single points on those structures, scaled to their own lattices. They're at 0 K, with one defect in a small periodic cell. Each activation energy counts from the lowest state in its own cell, so a boundary that binds the mover can have a higher one than the crystal and still carry more. H, B, C, N and O were made to travel only as interstitials. This sort missed its lab check, of activation energies in metals. Differences between guests in one metal were off by 0.41 eV, or 148% of their measured size. Differences between metals' self-diffusion were off by 0.50 eV, or 54% of their measured size. Most guests' measurements are of the triple product, which includes segregation, and were compared with the route's top over the guest in the perfect crystal. The median of three of our higher-energy boundaries stood for a polycrystal. Each was taken in its easiest direction, though a real polycrystal needs the harder ones too."}], "members": [{"member": "Ni (fcc)"}, {"member": "Cu (fcc)", "r²SCAN": 0.66, "PBEsol": 0.7, "RPBE": 0.55}, {"member": "Mo (bcc)", "r²SCAN": 1.81, "PBEsol": 1.77, "RPBE": 1.61}, {"member": "Rh (fcc)", "r²SCAN": 0.75, "PBEsol": 0.77, "RPBE": 0.66}, {"member": "Ag (fcc)", "r²SCAN": 0.54, "PBEsol": 0.59, "RPBE": 0.4}, {"member": "Ir (fcc)", "r²SCAN": 0.95, "PBEsol": 0.85, "RPBE": 0.88}]}, {"quantity": "segregation energy of the lowest state, in eV (negative where it's bound)", "methods_and_checks": [{"for": ["Ni (fcc)"], "about": "Each activation energy counts from the lowest state in its own cell, so a boundary that binds the mover can have a higher one than the crystal and still carry more. H, B, C, N and O were made to travel only as interstitials. This sort missed its lab check, of activation energies in metals. Differences between guests in one metal were off by 0.41 eV, or 148% of their measured size. Differences between metals' self-diffusion were off by 0.50 eV, or 54% of their measured size. Most guests' measurements are of the triple product, which includes segregation, and were compared with the route's top over the guest in the perfect crystal. The median of three of our higher-energy boundaries stood for a polycrystal. Each was taken in its easiest direction, though a real polycrystal needs the harder ones too."}, {"for": ["Cu (fcc)", "Mo (bcc)", "Rh (fcc)", "Ag (fcc)", "Ir (fcc)"], "about": "r²SCAN forms and saddles in the DFT code, from a learned potential's search, with the other methods as single points on those structures, scaled to their own lattices. They're at 0 K, with one defect in a small periodic cell. Each activation energy counts from the lowest state in its own cell, so a boundary that binds the mover can have a higher one than the crystal and still carry more. H, B, C, N and O were made to travel only as interstitials. This sort missed its lab check, of activation energies in metals. Differences between guests in one metal were off by 0.41 eV, or 148% of their measured size. Differences between metals' self-diffusion were off by 0.50 eV, or 54% of their measured size. Most guests' measurements are of the triple product, which includes segregation, and were compared with the route's top over the guest in the perfect crystal. The median of three of our higher-energy boundaries stood for a polycrystal. Each was taken in its easiest direction, though a real polycrystal needs the harder ones too."}], "members": [{"member": "Ni (fcc)"}, {"member": "Cu (fcc)", "r²SCAN": -0.75, "PBEsol": -0.69, "RPBE": -0.6}, {"member": "Mo (bcc)", "r²SCAN": -2.63, "PBEsol": -2.32, "RPBE": -2.28}, {"member": "Rh (fcc)", "r²SCAN": -1.64, "PBEsol": -1.7, "RPBE": -1.48}, {"member": "Ag (fcc)", "r²SCAN": -0.39, "PBEsol": -0.44, "RPBE": -0.35}, {"member": "Ir (fcc)", "r²SCAN": -1.55, "PBEsol": -1.48, "RPBE": -1.37}]}, {"quantity": "activation energy in the easiest direction less the perfect crystal's, in eV", "methods_and_checks": [{"for": ["Ni (fcc)"], "about": "Each activation energy counts from the lowest state in its own cell, so a boundary that binds the mover can have a higher one than the crystal and still carry more. H, B, C, N and O were made to travel only as interstitials. This sort missed its lab check, of activation energies in metals. Differences between guests in one metal were off by 0.41 eV, or 148% of their measured size. Differences between metals' self-diffusion were off by 0.50 eV, or 54% of their measured size. Most guests' measurements are of the triple product, which includes segregation, and were compared with the route's top over the guest in the perfect crystal. The median of three of our higher-energy boundaries stood for a polycrystal. Each was taken in its easiest direction, though a real polycrystal needs the harder ones too."}, {"for": ["Cu (fcc)", "Mo (bcc)", "Rh (fcc)", "Ag (fcc)", "Ir (fcc)"], "about": "r²SCAN forms and saddles in the DFT code, from a learned potential's search, with the other methods as single points on those structures, scaled to their own lattices. They're at 0 K, with one defect in a small periodic cell. Each activation energy counts from the lowest state in its own cell, so a boundary that binds the mover can have a higher one than the crystal and still carry more. H, B, C, N and O were made to travel only as interstitials. This sort missed its lab check, of activation energies in metals. Differences between guests in one metal were off by 0.41 eV, or 148% of their measured size. Differences between metals' self-diffusion were off by 0.50 eV, or 54% of their measured size. Most guests' measurements are of the triple product, which includes segregation, and were compared with the route's top over the guest in the perfect crystal. The median of three of our higher-energy boundaries stood for a polycrystal. Each was taken in its easiest direction, though a real polycrystal needs the harder ones too."}], "members": [{"member": "Ni (fcc)"}, {"member": "Cu (fcc)", "r²SCAN": -0.81, "PBEsol": -0.92, "RPBE": -0.73}, {"member": "Mo (bcc)", "r²SCAN": -1.08, "PBEsol": -1.34, "RPBE": -1.14}, {"member": "Rh (fcc)", "r²SCAN": -1.42, "PBEsol": -1.74, "RPBE": -1.41}, {"member": "Ag (fcc)", "r²SCAN": -0.6, "PBEsol": -0.79, "RPBE": -0.5}, {"member": "Ir (fcc)", "r²SCAN": -1.76, "PBEsol": -2.17, "RPBE": -1.75}]}, {"quantity": "activation energy of that mover's dilute flux in the easiest direction less the perfect crystal's, in eV (with the segregation energy counted)", "methods_and_checks": [{"for": ["Ni (fcc)"], "about": "Each activation energy counts from the lowest state in its own cell, so a boundary that binds the mover can have a higher one than the crystal and still carry more. H, B, C, N and O were made to travel only as interstitials. This sort missed its lab check, of activation energies in metals. Differences between guests in one metal were off by 0.41 eV, or 148% of their measured size. Differences between metals' self-diffusion were off by 0.50 eV, or 54% of their measured size. Most guests' measurements are of the triple product, which includes segregation, and were compared with the route's top over the guest in the perfect crystal. The median of three of our higher-energy boundaries stood for a polycrystal. Each was taken in its easiest direction, though a real polycrystal needs the harder ones too."}, {"for": ["Cu (fcc)", "Mo (bcc)", "Rh (fcc)", "Ag (fcc)", "Ir (fcc)"], "about": "r²SCAN forms and saddles in the DFT code, from a learned potential's search, with the other methods as single points on those structures, scaled to their own lattices. They're at 0 K, with one defect in a small periodic cell. Each activation energy counts from the lowest state in its own cell, so a boundary that binds the mover can have a higher one than the crystal and still carry more. H, B, C, N and O were made to travel only as interstitials. This sort missed its lab check, of activation energies in metals. Differences between guests in one metal were off by 0.41 eV, or 148% of their measured size. Differences between metals' self-diffusion were off by 0.50 eV, or 54% of their measured size. Most guests' measurements are of the triple product, which includes segregation, and were compared with the route's top over the guest in the perfect crystal. The median of three of our higher-energy boundaries stood for a polycrystal. Each was taken in its easiest direction, though a real polycrystal needs the harder ones too."}], "members": [{"member": "Ni (fcc)"}, {"member": "Cu (fcc)", "r²SCAN": -1.56, "PBEsol": -1.61, "RPBE": -1.34}, {"member": "Mo (bcc)", "r²SCAN": -3.72, "PBEsol": -3.66, "RPBE": -3.42}, {"member": "Rh (fcc)", "r²SCAN": -3.06, "PBEsol": -3.43, "RPBE": -2.89}, {"member": "Ag (fcc)", "r²SCAN": -0.99, "PBEsol": -1.23, "RPBE": -0.85}, {"member": "Ir (fcc)", "r²SCAN": -3.32, "PBEsol": -3.65, "RPBE": -3.12}]}]}